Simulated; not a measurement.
{"film": "amorphous In–Ga–Zn oxide (In:Ga:Zn = 2:1:2)", "defect": "an added H₂ molecule", "series": "H₂ molecules in amorphous In–Ga–Zn oxide (In:Ga:Zn = 2:1:2), from site to site", "method": "Plane-wave PAW DFT in our DFT code, at the one k-point (¼, ¼, ¼) and at the film's own fixed lattice. r²SCAN found the structures, with the middle of a smooth cutoff at 330 eV in the searches and then at 540 eV. HSE06, DD-PBE0 and HISS are single points at those structures, at 510 eV. DD-PBE0 has 1/ε∞ = 0.265 of exact exchange, by the film's calculated ε∞, and HISS is a double range-separated hybrid. An even number of electrons was relaxed without spin, and then tested for a lower magnetic state in r²SCAN, but in the hybrids only at saddles with a narrow gap. \"HSE06, relaxed\" is no single point, but has each structure converged again in HSE06. At each charge DFT relaxed starting structures about the site, and for a full shell that stayed there a learned potential proposed more. The lowest form at the site was taken, which needn't be the lowest in the cell. Where hops were searched, it then settled, step by step, into any lower minimum that it reaches with its electrons kept, either over less than 0.2 eV or, if that minimum is no hop away, by a way no higher than its lowest hop. Values are for the settled form unless they say otherwise. Only intact H₂ was searched, and a split pair may lie lower. Its turning is treated as a harmonic vibration, which is crude in a wide void. A hop moves an O or H by over 1.5 Å to another site, or changes what an H is bonded to. It keeps any trapped electrons at every minimum and saddle on its way, and in r²SCAN has a barrier back of at least 0.15 eV. Its barrier is r²SCAN's highest saddle over the start, with no zero-point energy or correction for images. Where it has several, those within 0.1 eV of that one were tested too, and some lower ones, as where its prefactor is large. Its rate adds the waiting time over any of them that lengthens the wait by a quarter or more in some method. An untested one may still be the slowest. A rate is along that one way, and counts no time in any minimum but the start. A hop's end may fall further. A single hop may be undone, so these aren't the activation energies of diffusion. Climbing-image nudged elastic bands (NEBs) ran towards the likeliest neighbouring minima. A saddle was sought at each hump, and any that converged was relaxed down both sides, until saddles, or NEBs with no hump, joined the two ends, or a few rounds had run. The lowest hops found are given, with each sort of end in turn. Rates are from harmonic transition-state theory with quantum modes and no thermal expansion, times Skodje and Truhlar's tunnelling factor for a parabolic barrier. A prefactor is one saddle's rate divided by exp(−barrier/kT), so it includes the zero-point energy, which the barrier leaves out. Every method's rate has r²SCAN's prefactor, in which any other mode within 15 cm⁻¹ of zero counts as 15. The modes are the whole cell's, at the lower cutoff. Structures and charges are r²SCAN's. In, Ga and Zn count as bonded to O within 2.65, 2.35 and 2.5 Å, and to H within 2.45, 2.2 and 2.25. A bond to O is broken or made if it passes that by 0.15 Å on both sides. Coordinates are in Å from the O, the vacant site, the H or the middle of two H.", "film's_making": "The film is modelled by 7 cubic, periodic and stoichiometric cells of 161 atoms, with no surface and no hydrogen of their own. A learned potential cooled each from a melt, at 10 K/ps from 1,900 to 700 K, at no pressure. 1 more of this film's cells was dropped for beginning to crystallise. r²SCAN relaxed the cells to zero pressure, though a cube keeps a shear stress of about 1 GPa, and aged them: it put a vacancy (neutral, and +2) or a proton at each O, or a hydride beside each metal atom, relaxed, undid that and relaxed again, and kept any form that was over 0.04 eV lower with no O–O or metal–metal bond. A wider search can still find lower ones. A sputtered or ALD film isn't made so, and its structure may differ.", "known_errors": "At 34 sites r²SCAN's search was repeated with twice the effort and another seed. Of their 50 lowest barriers, 37 stayed within 0.05 eV. The rest moved by a median of 24%, and three several-fold, mostly as the defect began in another form. At the full cutoff and with opposite finite differences, 12 hops' r²SCAN prefactors moved by 0.08 of a decade (root mean square; 20%), but the harmonic approximation itself wasn't tested. Converged again in cells eight times as large, in r²SCAN at the lower cutoff, 61 barriers moved by 0.10 eV (root mean square; 12% of their mean), and most where the defect rearranges the film widely. Nine more had saddles whose filled level lay over r²SCAN's conduction edge or within 0.3 eV of it, and at least four of those ionised. Even with their electrons kept at the defect, the nine fell by 25% on average (17% in HSE06 at those structures), and two by over 75%. At the same structures, 31 r²SCAN barriers differed in VASP by 0.05 eV (root mean square; 6%). Against the RPA at the same structures, 36 barriers of defects with H were on average 12% lower in r²SCAN, and 7 to 8% in HSE06 and DD-PBE0, while HISS's scattered by 12%. For 24 of bare vacancies, the root mean square difference was 5% in HSE06 and DD-PBE0, 10% in r²SCAN and 14% in HISS.", "lab_check": "We found no measured barrier or rate that is known to be this defect's, so these values are unchecked. Models of films' anneals and transistors' drift that were built on like calculations have missed their tests against measurements.", "cell": {"atoms": "In28 Ga14 Zn28 O91", "side_Å": 12.72, "film's_density_g/cm³": 6.03}, "site": "cell 4, site 116, an O that was chosen beside its cell's widest void", "charges": [{"charge": "0", "start": {"hydrogen_is": "H₂", "hydrogen": [{"nearest_O_Å": 2.208, "other_H_Å": 0.747, "Bader_charge_e": -0.01}, {"nearest_O_Å": 2.341, "other_H_Å": 0.747, "Bader_charge_e": 0.0}]}, "search": "33 relaxations at neighbouring places, 35 NEBs and 46 saddles", "hops": [{"hop": "from H₂ to one H on metal and a hydroxyl", "saddles_on_the_way": 2, "H_moves_Å": [0.61, 1.56], "film's_change": {"furthest_move": "Zn by 1.68 Å", "move_over_0.5_Å": "3 Zn, 5 O and 1 In", "bonds_broken": "1 In–O and 6 Zn–O", "bonds_made": "1 In–O and 3 Zn–O"}, "saddle": {"its_unstable_mode_moves_most": "H", "hydrogen": [{"nearest_O_Å": 2.238, "its_metals": "Zn at 1.73 Å (3 O)", "other_H_Å": 0.93, "Bader_charge_e": -0.36}, {"nearest_O_Å": 1.314, "next_O_Å": 2.71, "between_those_O_Å": 2.87, "nearest_O's_metals": "In at 2.09 Å (5 O), In at 2.13 Å (5 O), In at 2.16 Å (6 O)", "its_metals": "Zn at 2.13 Å (3 O)", "other_H_Å": 0.93, "Bader_charge_e": 0.36}], "atoms_within_3.5_Å_of_the_moving_H_xyz": "H 0.00 0.00 0.00; H 0.93 0.02 -0.06; O -1.29 0.08 0.24; Zn 1.40 -1.35 0.88; In -0.86 0.46 2.30; O 0.00 -1.54 2.23; O -0.39 2.23 -1.74; In -2.42 -1.38 -0.72; In -2.08 1.95 -0.51; O 1.09 1.25 2.42; O 2.19 0.45 -2.09; O -1.01 2.56 1.34; Ga 0.67 1.18 -2.81; O 1.95 -2.49 -0.57; O -1.10 -2.50 -1.89; Ga 0.83 2.87 1.57", "imaginary_wavenumber_cm⁻¹": 587}, "end": {"hydrogen_is": "one H on metal and a hydroxyl", "hydrogen": [{"nearest_O_Å": 2.488, "its_metals": "Zn at 1.66 Å (3 O), Zn at 1.83 Å (4 O)", "other_H_Å": 2.042, "Bader_charge_e": -0.43}, {"nearest_O_Å": 0.973, "next_O_Å": 2.58, "between_those_O_Å": 2.97, "nearest_O's_metals": "In at 2.17 Å (5 O), In at 2.23 Å (5 O), In at 2.27 Å (6 O)", "other_H_Å": 2.042, "Bader_charge_e": 0.57}]}, "end_over_the_start_eV": {"r²SCAN": 0.11, "HSE06": 0.12, "DD-PBE0": 0.12, "HISS": 0.23}, "barrier_eV": {"r²SCAN": 0.36, "HSE06": 0.41, "DD-PBE0": 0.43, "HISS": 0.56}, "barrier's_range_across_methods": {"eV": 0.21, "percent_of_their_mean": 47}, "zero-point_change_eV": -0.03, "rates": {"100 °C": {"prefactor_THz": 49.0, "log10_of_the_rate_per_second": {"r²SCAN": 8.9, "HSE06": 8.1, "DD-PBE0": 7.9, "HISS": 6.1}, "range_in_decades": 2.8, "H's_rate_over_D's": 2.0}, "250 °C": {"prefactor_THz": 29.0, "log10_of_the_rate_per_second": {"r²SCAN": 10.0, "HSE06": 9.5, "DD-PBE0": 9.3, "HISS": 8.0}, "range_in_decades": 2.0, "H's_rate_over_D's": 1.9}, "400 °C": {"prefactor_THz": 21.0, "log10_of_the_rate_per_second": {"r²SCAN": 10.7, "HSE06": 10.2, "DD-PBE0": 10.1, "HISS": 9.1}, "range_in_decades": 1.5, "H's_rate_over_D's": 1.8}}}, {"hop": "from H₂ to one H on metal and a hydroxyl", "saddles_on_the_way": 2, "H_moves_Å": [1.57, 1.03], "film's_change": {"furthest_move": "Zn by 1.96 Å", "move_over_0.5_Å": "5 Zn, 9 O and 1 In", "bonds_broken": "1 In–O and 6 Zn–O", "bonds_made": "1 In–O and 5 Zn–O"}, "saddle": {"its_unstable_mode_moves_most": "H", "hydrogen": [{"nearest_O_Å": 1.313, "next_O_Å": 2.6, "between_those_O_Å": 2.8, "nearest_O's_metals": "Ga at 1.83 Å (4 O), Zn at 2.04 Å (4 O), Ga at 2.10 Å (5 O)", "its_metals": "Zn at 2.12 Å (3 O)", "other_H_Å": 0.927, "Bader_charge_e": 0.37}, {"nearest_O_Å": 2.237, "its_metals": "Zn at 1.87 Å (3 O), Zn at 2.06 Å (4 O)", "other_H_Å": 0.927, "Bader_charge_e": -0.37}], "atoms_within_3.5_Å_of_the_moving_H_xyz": "H 0.00 0.00 0.00; H -0.63 0.56 -0.38; O 0.95 -0.81 0.40; Zn -1.88 -0.83 -0.52; Zn 0.32 1.93 -1.59; O -0.74 -2.00 -1.49; Zn 2.60 0.30 -0.06; Ga 1.11 -2.10 -1.26; Ga 0.78 -1.58 2.05; O -1.60 1.59 1.66; O 2.01 2.07 -0.35; O -0.53 0.71 -2.92; O -2.62 -1.30 1.30; Zn -0.24 1.31 2.96; O -0.22 -0.59 3.27; O 2.84 -1.19 -1.31", "imaginary_wavenumber_cm⁻¹": 540}, "end": {"hydrogen_is": "one H on metal and a hydroxyl", "hydrogen": [{"nearest_O_Å": 0.993, "next_O_Å": 2.71, "between_those_O_Å": 2.87, "nearest_O's_metals": "Ga at 1.84 Å (4 O), Ga at 2.25 Å (5 O), Zn at 2.29 Å (5 O)", "other_H_Å": 1.438, "Bader_charge_e": 0.57}, {"nearest_O_Å": 2.406, "its_metals": "Zn at 1.72 Å (3 O), Zn at 1.80 Å (4 O)", "other_H_Å": 1.438, "Bader_charge_e": -0.45}]}, "end_over_the_start_eV": {"r²SCAN": 0.24, "HSE06": 0.22, "DD-PBE0": 0.23, "HISS": 0.37}, "barrier_eV": {"r²SCAN": 0.55, "HSE06": 0.59, "DD-PBE0": 0.61, "HISS": 0.78}, "barrier's_range_across_methods": {"eV": 0.23, "percent_of_their_mean": 37}, "zero-point_change_eV": -0.06, "rates": {"100 °C": {"prefactor_THz": 170.0, "log10_of_the_rate_per_second": {"r²SCAN": 6.8, "HSE06": 6.2, "DD-PBE0": 5.9, "HISS": 3.7}, "range_in_decades": 3.1, "H's_rate_over_D's": 2.2}, "250 °C": {"prefactor_THz": 86.0, "log10_of_the_rate_per_second": {"r²SCAN": 8.7, "HSE06": 8.2, "DD-PBE0": 8.0, "HISS": 6.4}, "range_in_decades": 2.2, "H's_rate_over_D's": 2.0}, "400 °C": {"prefactor_THz": 58.0, "log10_of_the_rate_per_second": {"r²SCAN": 9.7, "HSE06": 9.3, "DD-PBE0": 9.2, "HISS": 7.9}, "range_in_decades": 1.7, "H's_rate_over_D's": 1.9}}}, {"hop": "H₂ moves to another place", "saddles_on_the_way": 1, "H_moves_Å": [5.93, 5.71], "film's_change": {"furthest_move": "O by 0.21 Å"}, "saddle": {"its_unstable_mode_moves_most": "H", "hydrogen": [{"nearest_O_Å": 2.092, "its_metals": "In at 2.34 Å (5 O), In at 2.36 Å (5 O)", "other_H_Å": 0.751, "Bader_charge_e": -0.08}, {"nearest_O_Å": 1.786, "its_metals": "In at 2.34 Å (6 O), In at 2.35 Å (5 O)", "other_H_Å": 0.751, "Bader_charge_e": 0.05}], "atoms_within_3.5_Å_of_the_moving_H_xyz": "H 0.00 0.00 0.00; H -0.71 -0.20 0.11; O 0.38 1.87 -0.86; O 1.32 -0.04 1.77; In -0.87 0.63 -2.07; In 0.73 1.90 1.20; O -1.69 -1.69 0.24; In -0.26 -1.65 1.89; O 0.37 -1.02 -2.31; Zn 2.48 -1.07 0.56; Zn -0.52 -2.48 -1.26; O 1.14 -2.61 0.37; O -2.67 0.58 -0.97; O -0.99 1.83 2.41", "imaginary_wavenumber_cm⁻¹": 110}, "end": {"hydrogen_is": "H₂", "hydrogen": [{"nearest_O_Å": 2.233, "other_H_Å": 0.753, "Bader_charge_e": 0.03}, {"nearest_O_Å": 2.286, "its_metals": "In at 2.37 Å (5 O)", "other_H_Å": 0.753, "Bader_charge_e": -0.05}]}, "end_over_the_start_eV": {"r²SCAN": 0.17, "HSE06": 0.16, "DD-PBE0": 0.15, "HISS": 0.13}, "barrier_eV": {"r²SCAN": 1.19, "HSE06": 1.17, "DD-PBE0": 1.18, "HISS": 1.32}, "barrier's_range_across_methods": {"eV": 0.15, "percent_of_their_mean": 12}, "zero-point_change_eV": 0.04, "rates": {"100 °C": {"prefactor_THz": 0.22, "log10_of_the_rate_per_second": {"r²SCAN": -4.8, "HSE06": -4.5, "DD-PBE0": -4.6, "HISS": -6.5}, "range_in_decades": 2.0, "H's_rate_over_D's": 0.9}, "250 °C": {"prefactor_THz": 0.26, "log10_of_the_rate_per_second": {"r²SCAN": -0.1, "HSE06": 0.1, "DD-PBE0": 0.0, "HISS": -1.3}, "range_in_decades": 1.4, "H's_rate_over_D's": 1.1}, "400 °C": {"prefactor_THz": 0.28, "log10_of_the_rate_per_second": {"r²SCAN": 2.5, "HSE06": 2.7, "DD-PBE0": 2.6, "HISS": 1.6}, "range_in_decades": 1.1, "H's_rate_over_D's": 1.2}}, "notes": ["At the saddle, a run in relaxed HSE06 failed.", "At the end, relaxing in HSE06 led to another structure, with a move of 0.6 Å, so that has no value."]}], "notes": ["At the start, relaxing in HSE06 led to another structure, with a move of 0.7 Å, so that has no value."]}], "note_on_the_runs": "A run of rough relaxations has up to four, with the time of all and the steps of the longest.", "run_times": ["rough r²SCAN relaxations of a search, in our DFT code, 9 runs (163 atoms): 139 to 669 s each on 8 vCPUs (AMD EPYC, Intel Xeon).", "rough r²SCAN bands, with their saddles and descents, in our DFT code, 35 runs (163 atoms): 163 to 2,438 s each on 8 vCPUs (AMD EPYC).", "r²SCAN saddle search and single point, in our DFT code, 3 runs (163 atoms): 340 to 384 s each on 8 vCPUs (AMD EPYC).", "single points in HSE06, DD-PBE0, HISS, with the search for lower states, in our DFT code, 6 runs (163 atoms): 35 to 58 s each on one H200.", "HSE06 saddle search and single point, in our DFT code, 2 runs (163 atoms): 29 to 40 s each on one H200.", "r²SCAN relaxation and single point, in our DFT code, 3 runs (163 atoms): 225 to 265 s each on 8 vCPUs (AMD EPYC).", "HSE06 relaxation and single point, in our DFT code, 3 runs (163 atoms): 21 to 34 s each on one H200.", "the whole cell's rough r²SCAN force constants, by finite differences, in our DFT code, 4 runs (163 atoms): 177 to 218 s each on one H200.", "the whole cell's rough r²SCAN force constants, by finite differences, in our DFT code (163 atoms): 188 s on one H100.", "single points in r²SCAN, HSE06, DD-PBE0, HISS, with the search for lower states, in our DFT code, 2 runs (163 atoms): 45 to 58 s each on one H100."]}